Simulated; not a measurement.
{"material": "P6₃cm YInO₃(10-10) on P6₃cm GdInO₃(10-10)", "family": "junctions of semiconductors and insulators", "design": {"substrate": "GdInO3", "film": "YInO3", "fit": 1}, "method": "One abrupt interface between two stoichiometric slabs in vacuum, at 0 K, with the film strained to the substrate. Indices are on the axes of each space group's standard setting. Each crystal was relaxed beforehand in r²SCAN+rVV10 in VASP. The learned potential PET-MAD ranked its faces and endings, and with D3 chose the arrangement, and but for magnetic metals and some other magnets set the film's thinning and inner displacements and each slab's far face, which DFT holds as they are. r²SCAN+rVV10 in our DFT code (PAW, 480 eV, dipole correction) relaxed up to 6 Å on each side of the interface, and the same atoms of each slab alone, for up to three pairs of endings. The values are those of the pair with the highest work of separation less the cost of its two cuts, which is the potential's less what the bare slabs gain in DFT. Band edges are those of the unstrained bulk crystals in HSE06, plus any spin–orbit shift from r²SCAN in VASP, lined up by the atoms' potentials in each slab's middle, and followed to the interface along any field there.", "check_against_measurements": {"summary": "The valence offsets were compared with published measurements on 103 pairs, whatever face was measured, and the conduction offsets on 40, many of them derived from measured gaps. They were 0.91 and 0.93 eV off (root mean square). Half of the valence offsets were within 0.38 eV, but 19 missed by over 1 eV, and the worst by 3.9 eV. Sorted afterwards, those with a face that is said to be made neutral by a partly filled plane, or with a warning of a field, did no better than predicting no change, and those with a gap of over 6 eV were about 1.2 eV off. The work and the dipole are unchecked. About a fifth of the library was added after this comparison: most of its magnets, ordered alloys and semimetals, every crystal of over 24 atoms, and those with Pr, Nd or a noble gas.", "properties": {"valence offset": {"bar": "missed, with a mean error in a change of 0.92 eV, against a bar of 0.35 and 1.76 for predicting no change", "least_change_taken_as_resolved": "0.95 eV"}, "conduction offset": {"bar": "missed, with a mean error in a change of 0.70 eV, against a bar of 0.35 and 1.42 for predicting no change", "least_change_taken_as_resolved": "0.95 eV"}}}, "known_limit": "Where our DFT code holds a lanthanide's 4f shell in the core, it uses pslibrary's PAW files with an added f projector. That projector was set by agreement with VASP, so a repeat in VASP isn't wholly independent.", "warnings": ["The 4f electrons of Gd are held in the core, as for a trivalent atom, by pslibrary's PAW files with an added f projector that was set by agreement with VASP.", "Only those faces of GdInO₃ that have small cells were tried, so it may have one of lower energy.", "Only those faces of YInO₃ that have small cells were tried, so it may have one of lower energy.", "Nothing tests how far the two crystals would react in time, or whether this interface could be grown. Other faces, endings or oxygen contents can give very different values."], "substrate": {"formula": "GdInO3", "space_group": "P6_3cm", "lattice_lengths_A": [6.323, 6.323, 12.297], "face": "(10-10)", "cells_in_the_ending": 1, "outer_planes_before_relaxing": "Gd₂In₂O₄, O₂ at 0.3 Å, Gd₂In₂O₄ at 1.9 Å, O₂ at 2.1 Å", "on_the_relaxed_bare_face": "each element's outermost atom lies at a depth of 0.0 Å for O, 0.2 Å for In and 0.3 Å for Gd", "hse06_gap_eV": 3.54, "r2scan_rvv10_gap_without_spin_orbit_coupling_eV": 2.57, "spin_orbit_coupling_included": true, "bare_ionisation_energy_eV": 6.37, "bare_electron_affinity_eV": 2.83}, "film": {"formula": "YInO3", "space_group": "P6_3cm", "lattice_lengths_A": [6.275, 6.275, 12.263], "face": "(10-10)", "cells_in_the_ending": 1, "outer_planes_before_relaxing": "Y₂In₂O₄, O₂ at 0.3 Å, Y₂In₂O₄ at 1.9 Å, O₂ at 2.1 Å", "on_the_relaxed_bare_face": "each element's outermost atom lies at a depth of 0.0 Å for O, 0.2 Å for In and 0.3 Å for Y", "note": "The lattice lengths are the unstrained crystal's, and the bare levels the strained film's.", "hse06_gap_eV": 3.57, "r2scan_rvv10_gap_without_spin_orbit_coupling_eV": 2.59, "spin_orbit_coupling_included": true, "bare_ionisation_energy_eV": 6.45, "bare_electron_affinity_eV": 2.87}, "fit": "1 cell of YInO₃(10-10) on 1 of GdInO₃(10-10), with [1-210] along [1-210], in 77.8 Å² and 240 atoms; the film is strained by +0.8% and +0.3% in the plane and −0.5% along its normal", "values": {"valence_offset_eV": -0.01, "conduction_offset_eV": 0.02, "work_of_separation_J_per_m2": 2.87, "shortest_distance_across_A": 2.12, "interface_dipole_eV": 0.06, "alignment": "between types I and II, as the two valence edges are nearly level"}, "standard_errors": {"work_of_separation_J_per_m2": 0.02, "interface_dipole_eV": 0.01}, "definitions": {"valence_offset_eV": "The film's valence edge less the substrate's.", "conduction_offset_eV": "The film's conduction edge less the substrate's.", "work_of_separation_J_per_m2": "The energy to part the interface into two relaxed slabs, with the film still strained.", "shortest_distance_across_A": "The shortest distance between an atom of the substrate and one of the film.", "interface_dipole_eV": "How far joining raises the film's levels against the substrate's, from where a common vacuum level puts them.", "standard_errors": "Rough allowances for tied endings, a field in a slab, charge in r²SCAN's bands or a semimetal's gap on the k-mesh. They aren't statistical, and leave out the method's own error."}, "search": ["the learned potential PET-MAD, with D3's dispersion, relaxed 126 placings of 9 pairs of endings, and has a work of separation of 2.87 J/m² for this one", "GdInO₃ ends, before relaxing and in one cell of its face, in Gd₂In₂O₄, O₂ at 0.3 Å, Gd₂In₂O₄ at 1.9 Å, O₂ at 2.1 Å", "YInO₃ ends, before relaxing and in one cell of its face, in Y₂In₂O₄, O₂ at 0.3 Å, Y₂In₂O₄ at 1.9 Å, O₂ at 2.1 Å", "the potential has no spin, and was given Y in place of Gd"], "other_endings": ["in the same DFT with GdInO₃ ending in Gd₂In₂O₄, O₂ at 0.3 Å, Gd₂In₂O₆ at 2.0 Å, which ranks 0.03 J/m² behind: valence offset −0.01 eV, conduction offset +0.03 eV, dipole +0.05 eV and work of separation 2.84 J/m², with a bare ionisation energy of 6.39 eV for GdInO₃ and O–In nearest across (its joined cell's furthest atom, of O, moved 0.16 Å)", "in the same DFT with YInO₃ ending in Y₂In₂O₄, O₂ at 0.3 Å, Y₂In₂O₆ at 2.0 Å, which ranks 0.03 J/m² behind: valence offset −0.01 eV, conduction offset +0.02 eV, dipole +0.07 eV and work of separation 2.84 J/m², with a bare ionisation energy of 6.46 eV for YInO₃ and In–O nearest across (its joined cell's furthest atom, of O, moved 0.19 Å)", "another pair of endings ties with the first, in this ranking or in the potential's alone, so its values could have come first"], "bonding": "shortest distance across 2.12 Å (O–In, the film's atom first); contacts within 1.17 times their covalent radii and 0.7 Å of both atoms' shortest: O–In 2.6 per nm² at 2.12 Å, In–O 2.6 per nm² at 2.13 Å, Y–O 5.1 per nm² at 2.27–2.37 Å, O–Gd 5.1 per nm² at 2.29–2.39 Å", "structure": {"cell_A": [[6.323, 0.0, 0.0], [0.0, 12.297, 0.0], [0.0, 0.0, 56.0]], "symbols": "Gd Gd In In O O O O O O O O Gd Gd O O In In O O O O In In Gd Gd O O O O Gd Gd In In O O O O O O O O Gd Gd O O In In O O O O In In Gd Gd O O O O Gd Gd In In O O O O O O O O Gd Gd O O In In O O O O In In Gd Gd O O O O Gd Gd In In O O O O O O O O Gd Gd O O In In O O O O In In Gd Gd O O O O Y Y In In O O O O O O O O Y Y In In O O O O O O In In Y Y O O O O Y Y In In O O O O O O O O Y Y In In O O O O O O Y Y In In O O O O Y Y In In O O O O O O O O Y Y In In O O O O O O Y Y In In O O O O Y Y In In O O O O O O O O Y Y In In O O O O O O Y Y In In O O O O", "substrate_atoms": 120, "positions_from_the_learned_potential_A": [[6.29, 0.13, 7.45], [0.04, 6.28, 7.45], [4.5, 9.04, 7.35], [1.83, 2.89, 7.35], [0.22, 8.54, 7.2], [6.11, 2.39, 7.2], [4.56, 11.05, 7.18], [1.76, 4.9, 7.19], [4.18, 7.03, 7.34], [2.15, 0.88, 7.34], [0.98, 11.14, 8.89], [5.35, 4.99, 8.89], [3.15, 11.88, 8.96], [3.17, 5.74, 8.96], [3.19, 9.4, 9.03], [3.13, 3.25, 9.03], [1.13, 9.02, 8.99], [5.19, 2.87, 8.99], [1.17, 6.9, 9.23], [5.15, 0.75, 9.23], [2.02, 0.76, 10.68], [4.3, 6.91, 10.68], [2.09, 2.85, 10.84], [4.24, 9.0, 10.84], [6.32, 5.7, 10.87], [6.32, 11.85, 10.87], [6.3, 3.18, 10.8], [0.02, 9.33, 10.8], [2.18, 4.95, 10.99], [4.14, 11.1, 10.99], [3.16, 0.02, 12.63], [3.16, 6.17, 12.63], [1.05, 8.99, 12.63], [5.27, 2.84, 12.63], [3.16, 8.61, 12.63], [3.16, 2.46, 12.63], [1.23, 11.08, 12.63], [5.09, 4.93, 12.63], [0.87, 6.91, 12.63], [5.45, 0.76, 12.63], [4.13, 11.08, 14.3], [2.2, 4.93, 14.3], [6.32, 11.86, 14.46], [6.32, 5.71, 14.46], [6.32, 9.32, 14.46], [6.32, 3.18, 14.46], [4.22, 8.99, 14.46], [2.11, 2.84, 14.46], [4.31, 6.91, 14.62], [2.02, 0.76, 14.62], [5.18, 0.76, 16.12], [1.15, 6.91, 16.12], [5.27, 2.84, 16.28], [1.05, 8.99, 16.28], [3.16, 5.71, 16.28], [3.16, 11.86, 16.28], [3.16, 3.18, 16.28], [3.16, 9.32, 16.28], [5.36, 4.93, 16.44], [0.97, 11.08, 16.44], [6.32, 0.02, 18.11], [6.32, 6.17, 18.11], [4.21, 8.99, 18.11], [2.11, 2.84, 18.11], [6.32, 8.61, 18.11], [6.32, 2.46, 18.11], [4.39, 11.08, 18.11], [1.93, 4.93, 18.11], [4.03, 6.91, 18.11], [2.29, 0.76, 18.11], [0.97, 11.08, 19.78], [5.36, 4.93, 19.78], [3.16, 11.86, 19.93], [3.16, 5.71, 19.93], [3.16, 9.32, 19.93], [3.16, 3.18, 19.93], [1.05, 8.99, 19.93], [5.27, 2.84, 19.93], [1.15, 6.91, 20.09], [5.18, 0.76, 20.09], [2.02, 0.76, 21.6], [4.31, 6.91, 21.6], [2.11, 2.84, 21.76], [4.22, 8.99, 21.76], [0.0, 5.71, 21.76], [0.0, 11.86, 21.76], [0.0, 3.18, 21.76], [0.0, 9.32, 21.76], [2.2, 4.93, 21.91], [4.13, 11.08, 21.91], [3.16, 0.02, 23.56], [3.16, 6.17, 23.56], [1.06, 8.99, 23.55], [5.27, 2.84, 23.55], [3.15, 8.6, 23.56], [3.17, 2.45, 23.56], [1.23, 11.09, 23.56], [5.1, 4.94, 23.56], [0.88, 6.9, 23.55], [5.44, 0.75, 23.55], [4.14, 11.09, 25.21], [2.18, 4.94, 25.21], [6.32, 11.86, 25.35], [0.01, 5.72, 25.35], [6.32, 9.31, 25.35], [0.01, 3.16, 25.35], [4.22, 8.99, 25.36], [2.1, 2.84, 25.36], [4.31, 6.9, 25.51], [2.02, 0.75, 25.51], [5.17, 0.75, 27.03], [1.16, 6.9, 27.03], [5.26, 2.83, 27.15], [1.06, 8.98, 27.15], [3.18, 5.71, 27.16], [3.14, 11.86, 27.16], [3.17, 3.22, 27.16], [3.16, 9.37, 27.16], [5.38, 4.93, 27.29], [0.95, 11.08, 27.29], [3.13, 5.6, 48.55], [3.2, 11.75, 48.55], [1.34, 9.0, 48.65], [4.99, 2.85, 48.65], [3.38, 9.5, 48.81], [2.95, 3.35, 48.81], [1.4, 6.98, 48.81], [4.93, 0.83, 48.82], [1.01, 11.01, 48.67], [5.31, 4.86, 48.66], [4.14, 6.9, 47.12], [2.19, 0.75, 47.11], [6.32, 6.15, 47.04], [0.01, 12.3, 47.04], [4.29, 9.02, 47.01], [2.03, 2.87, 47.01], [0.03, 8.63, 46.97], [6.29, 2.48, 46.97], [4.34, 11.13, 46.77], [1.99, 4.99, 46.77], [5.18, 4.97, 45.32], [1.14, 11.12, 45.32], [5.25, 2.88, 45.16], [1.07, 9.03, 45.16], [3.16, 0.03, 45.13], [3.16, 6.18, 45.13], [3.14, 2.55, 45.2], [3.19, 8.7, 45.2], [5.35, 0.79, 45.02], [0.98, 6.94, 45.02], [6.32, 5.71, 43.37], [0.0, 11.86, 43.37], [4.22, 9.05, 43.37], [2.11, 2.9, 43.37], [6.31, 9.42, 43.37], [0.01, 3.27, 43.37], [4.39, 6.95, 43.37], [1.93, 0.8, 43.37], [4.04, 11.12, 43.37], [2.29, 4.98, 43.37], [0.97, 6.95, 41.72], [5.35, 0.8, 41.72], [3.16, 6.18, 41.57], [3.17, 0.03, 41.57], [1.06, 9.05, 41.57], [5.27, 2.9, 41.57], [3.15, 8.71, 41.57], [3.18, 2.56, 41.57], [1.15, 11.12, 41.41], [5.18, 4.98, 41.41], [2.01, 4.98, 39.92], [4.31, 11.12, 39.92], [0.0, 0.03, 39.76], [6.32, 6.18, 39.77], [2.11, 2.9, 39.77], [4.22, 9.05, 39.77], [0.01, 2.56, 39.76], [6.31, 8.71, 39.77], [2.19, 0.8, 39.62], [4.13, 6.95, 39.62], [3.16, 5.71, 37.96], [3.16, 11.86, 37.96], [1.05, 9.05, 37.96], [5.27, 2.9, 37.96], [3.15, 9.42, 37.96], [3.17, 3.27, 37.96], [1.23, 6.95, 37.96], [5.09, 0.8, 37.96], [0.88, 11.12, 37.96], [5.45, 4.98, 37.96], [4.13, 6.95, 36.31], [2.19, 0.8, 36.31], [6.32, 6.18, 36.16], [0.0, 0.03, 36.16], [4.22, 9.05, 36.16], [2.11, 2.9, 36.16], [6.31, 8.71, 36.16], [0.01, 2.56, 36.16], [4.31, 11.12, 36.01], [2.02, 4.98, 36.01], [5.18, 4.98, 34.51], [1.15, 11.12, 34.51], [3.17, 0.03, 34.36], [3.16, 6.18, 34.36], [5.27, 2.9, 34.36], [1.06, 9.05, 34.36], [3.17, 2.56, 34.36], [3.15, 8.71, 34.36], [5.35, 0.8, 34.21], [0.97, 6.95, 34.21], [6.32, 5.72, 32.56], [0.0, 11.87, 32.56], [4.22, 9.05, 32.56], [2.11, 2.9, 32.56], [6.31, 9.43, 32.56], [0.01, 3.28, 32.56], [4.39, 6.95, 32.56], [1.93, 0.8, 32.56], [4.04, 11.13, 32.56], [2.28, 4.98, 32.56], [0.98, 6.95, 30.91], [5.35, 0.8, 30.91], [3.15, 6.17, 30.76], [3.17, 0.02, 30.76], [1.06, 9.05, 30.76], [5.27, 2.9, 30.76], [3.15, 8.73, 30.76], [3.17, 2.58, 30.76], [1.15, 11.13, 30.61], [5.18, 4.98, 30.61], [2.01, 4.99, 29.09], [4.32, 11.14, 29.09], [0.02, 0.03, 28.96], [6.3, 6.18, 28.96], [2.1, 2.9, 28.96], [4.23, 9.05, 28.96], [0.01, 2.52, 28.96], [6.32, 8.67, 28.96], [2.21, 0.81, 28.83], [4.11, 6.96, 28.82]], "relaxed_positions_A": [[6.29, 0.13, 7.45], [0.04, 6.28, 7.45], [4.5, 9.04, 7.35], [1.83, 2.89, 7.35], [0.22, 8.54, 7.2], [6.11, 2.39, 7.2], [4.56, 11.05, 7.18], [1.76, 4.9, 7.19], [4.18, 7.03, 7.34], [2.15, 0.88, 7.34], [0.98, 11.14, 8.89], [5.35, 4.99, 8.89], [3.15, 11.88, 8.96], [3.17, 5.74, 8.96], [3.19, 9.4, 9.03], [3.13, 3.25, 9.03], [1.13, 9.02, 8.99], [5.19, 2.87, 8.99], [1.17, 6.9, 9.23], [5.15, 0.75, 9.23], [2.02, 0.76, 10.68], [4.3, 6.91, 10.68], [2.09, 2.85, 10.84], [4.24, 9.0, 10.84], [6.32, 5.7, 10.87], [6.32, 11.85, 10.87], [6.3, 3.18, 10.8], [0.02, 9.33, 10.8], [2.18, 4.95, 10.99], [4.14, 11.1, 10.99], [3.16, 0.02, 12.63], [3.16, 6.17, 12.63], [1.05, 8.99, 12.63], [5.27, 2.84, 12.63], [3.16, 8.61, 12.63], [3.16, 2.46, 12.63], [1.23, 11.08, 12.63], [5.09, 4.93, 12.63], [0.87, 6.91, 12.63], [5.45, 0.76, 12.63], [4.13, 11.08, 14.3], [2.2, 4.93, 14.3], [6.32, 11.86, 14.46], [6.32, 5.71, 14.46], [6.32, 9.32, 14.46], [6.32, 3.18, 14.46], [4.22, 8.99, 14.46], [2.11, 2.84, 14.46], [4.31, 6.91, 14.62], [2.02, 0.76, 14.62], [5.18, 0.76, 16.12], [1.15, 6.91, 16.12], [5.27, 2.84, 16.28], [1.05, 8.99, 16.28], [3.16, 5.71, 16.28], [3.16, 11.86, 16.28], [3.16, 3.18, 16.28], [3.16, 9.32, 16.28], [5.36, 4.93, 16.44], [0.97, 11.08, 16.44], [6.32, 0.02, 18.11], [6.32, 6.17, 18.11], [4.21, 8.99, 18.11], [2.11, 2.84, 18.11], [6.32, 8.61, 18.11], [6.32, 2.46, 18.11], [4.39, 11.08, 18.11], [1.93, 4.93, 18.11], [4.03, 6.91, 18.11], [2.29, 0.76, 18.11], [0.97, 11.08, 19.78], [5.36, 4.93, 19.78], [3.16, 11.86, 19.93], [3.16, 5.71, 19.93], [3.16, 9.32, 19.93], [3.16, 3.18, 19.93], [1.05, 8.99, 19.93], [5.27, 2.84, 19.93], [1.15, 6.91, 20.09], [5.18, 0.76, 20.09], [2.02, 0.76, 21.6], [4.31, 6.91, 21.6], [2.11, 2.84, 21.76], [4.22, 8.99, 21.76], [0.0, 5.71, 21.76], [0.0, 11.86, 21.76], [0.0, 3.18, 21.76], [0.0, 9.32, 21.76], [2.2, 4.93, 21.91], [4.13, 11.08, 21.91], [3.16, 0.03, 23.58], [3.16, 6.18, 23.58], [1.06, 8.99, 23.57], [5.27, 2.84, 23.57], [3.16, 8.61, 23.58], [3.16, 2.46, 23.58], [1.23, 11.08, 23.58], [5.09, 4.93, 23.58], [0.87, 6.92, 23.58], [5.45, 0.77, 23.58], [4.14, 11.08, 25.24], [2.19, 4.93, 25.24], [6.32, 11.86, 25.4], [0.0, 5.71, 25.4], [6.32, 9.31, 25.39], [-0.0, 3.16, 25.39], [4.22, 8.99, 25.4], [2.1, 2.84, 25.4], [4.3, 6.91, 25.56], [2.02, 0.76, 25.56], [5.17, 0.75, 27.1], [1.15, 6.9, 27.1], [5.26, 2.83, 27.21], [1.06, 8.98, 27.21], [3.18, 5.7, 27.23], [3.14, 11.85, 27.23], [3.16, 3.22, 27.21], [3.16, 9.37, 27.21], [5.39, 4.92, 27.37], [0.93, 11.07, 27.37], [3.13, 5.61, 48.62], [3.2, 11.76, 48.62], [1.34, 9.0, 48.72], [4.99, 2.86, 48.71], [3.38, 9.5, 48.87], [2.95, 3.35, 48.87], [1.4, 6.99, 48.88], [4.93, 0.83, 48.88], [1.01, 11.01, 48.73], [5.31, 4.86, 48.73], [4.14, 6.9, 47.18], [2.19, 0.75, 47.18], [6.32, 6.15, 47.11], [0.01, 12.3, 47.11], [4.29, 9.02, 47.08], [2.03, 2.87, 47.07], [0.03, 8.64, 47.03], [6.29, 2.49, 47.03], [4.33, 11.14, 46.83], [1.99, 4.99, 46.83], [5.18, 4.97, 45.39], [1.14, 11.12, 45.38], [5.25, 2.89, 45.22], [1.07, 9.04, 45.22], [3.16, 0.04, 45.19], [3.16, 6.19, 45.19], [3.14, 2.56, 45.26], [3.19, 8.71, 45.27], [5.35, 0.79, 45.08], [0.98, 6.94, 45.08], [6.32, 5.72, 43.43], [0.0, 11.86, 43.43], [4.22, 9.05, 43.43], [2.11, 2.91, 43.43], [6.31, 9.43, 43.43], [0.01, 3.28, 43.43], [4.39, 6.96, 43.43], [1.93, 0.81, 43.43], [4.04, 11.13, 43.43], [2.29, 4.98, 43.43], [0.97, 6.96, 41.78], [5.35, 0.81, 41.78], [3.16, 6.18, 41.63], [3.16, 0.03, 41.63], [1.06, 9.05, 41.63], [5.27, 2.9, 41.63], [3.15, 8.72, 41.63], [3.18, 2.57, 41.63], [1.15, 11.13, 41.48], [5.18, 4.98, 41.48], [2.01, 4.98, 39.98], [4.31, 11.13, 39.98], [0.0, 0.03, 39.83], [6.32, 6.18, 39.83], [2.11, 2.9, 39.83], [4.22, 9.05, 39.83], [0.01, 2.57, 39.83], [6.31, 8.72, 39.83], [2.19, 0.81, 39.68], [4.13, 6.96, 39.68], [3.16, 5.72, 38.03], [3.16, 11.86, 38.02], [1.05, 9.05, 38.03], [5.27, 2.91, 38.02], [3.15, 9.43, 38.02], [3.17, 3.28, 38.03], [1.23, 6.96, 38.03], [5.09, 0.81, 38.02], [0.88, 11.13, 38.03], [5.45, 4.98, 38.03], [4.13, 6.96, 36.37], [2.19, 0.81, 36.37], [6.32, 6.18, 36.22], [0.0, 0.03, 36.22], [4.22, 9.05, 36.22], [2.11, 2.9, 36.22], [6.31, 8.72, 36.22], [0.01, 2.57, 36.22], [4.31, 11.13, 36.07], [2.01, 4.98, 36.07], [5.18, 4.98, 34.58], [1.15, 11.13, 34.58], [3.17, 0.03, 34.42], [3.16, 6.18, 34.42], [5.27, 2.9, 34.42], [1.05, 9.05, 34.42], [3.17, 2.57, 34.42], [3.15, 8.72, 34.42], [5.35, 0.81, 34.27], [0.97, 6.96, 34.27], [6.32, 5.73, 32.63], [0.0, 11.88, 32.62], [4.22, 9.06, 32.62], [2.11, 2.91, 32.62], [6.31, 9.45, 32.62], [0.01, 3.3, 32.62], [4.39, 6.95, 32.62], [1.93, 0.81, 32.62], [4.04, 11.14, 32.63], [2.28, 4.99, 32.63], [0.98, 6.95, 30.98], [5.35, 0.8, 30.98], [3.15, 6.17, 30.83], [3.17, 0.02, 30.83], [1.05, 9.06, 30.82], [5.27, 2.91, 30.82], [3.15, 8.73, 30.82], [3.18, 2.58, 30.82], [1.15, 11.14, 30.68], [5.18, 4.99, 30.68], [2.0, 4.99, 29.17], [4.33, 11.14, 29.17], [0.02, 0.03, 29.03], [6.3, 6.18, 29.03], [2.1, 2.9, 29.03], [4.23, 9.05, 29.03], [0.01, 2.51, 29.02], [6.32, 8.66, 29.02], [2.21, 0.81, 28.9], [4.12, 6.96, 28.9]], "largest_force_eV_per_A": 0.021}, "run_times": ["structure search with the learned potential PET-MAD and D3 (240 atoms): 1,478 s on 16 vCPUs (AMD EPYC).", "r²SCAN+rVV10 potentials and edges of a bulk crystal in our DFT code (30 atoms): 11 s on 16 vCPUs (AMD EPYC).", "HSE06 band edges of a bulk crystal in our DFT code (30 atoms): 59 s on 60 vCPUs (AMD EPYC).", "r²SCAN+rVV10 potentials and edges of a bulk crystal in our DFT code (30 atoms): 14 s on 16 vCPUs (Intel Xeon).", "HSE06 band edges of a bulk crystal in our DFT code (30 atoms): 16 s on 60 vCPUs (AMD EPYC).", "r²SCAN+rVV10 relaxation of a slab in our DFT code, 5 runs (120 to 240 atoms): 820 to 17,759 s each on 16 vCPUs (Intel Xeon).", "r²SCAN+rVV10 single point of a slab in our DFT code, 5 runs (120 to 240 atoms): 257 to 2,117 s each on 16 vCPUs (Intel Xeon).", "r²SCAN+rVV10 relaxation of a slab in our DFT code, 2 runs (120 atoms): 154 to 171 s each on 16 vCPUs (Intel Xeon).", "r²SCAN+rVV10 single point of a slab in our DFT code, 2 runs (120 atoms): 91 to 225 s each on 16 vCPUs (Intel Xeon)."]}